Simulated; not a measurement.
{"material": "R-3m CaCN₂(01-12) on R-3m RbHoS₂(0001)", "family": "junctions of semiconductors and insulators", "design": {"substrate": "RbHoS2", "film": "CaCN2", "fit": 1}, "method": "One abrupt interface between two stoichiometric slabs in vacuum, at 0 K, with the film strained to the substrate. Indices are on the axes of each space group's standard setting. Each crystal was relaxed beforehand in r²SCAN+rVV10 in VASP. The learned potential PET-MAD ranked its faces and endings, and with D3 chose the arrangement, and but for magnetic metals and some other magnets set the film's thinning and inner displacements and each slab's far face, which DFT holds as they are. r²SCAN+rVV10 in our DFT code (PAW, 480 eV, dipole correction) relaxed up to 6 Å on each side of the interface, and the same atoms of each slab alone, for up to three pairs of endings. The values are those of the pair with the highest work of separation less the cost of its two cuts, which is the potential's less what the bare slabs gain in DFT. Band edges are those of the unstrained bulk crystals in HSE06, plus any spin–orbit shift from r²SCAN in VASP, lined up by the atoms' potentials in each slab's middle, and followed to the interface along any field there.", "check_against_measurements": {"summary": "The valence offsets were compared with published measurements on 103 pairs, whatever face was measured, and the conduction offsets on 40, many of them derived from measured gaps. They were 0.91 and 0.93 eV off (root mean square). Half of the valence offsets were within 0.38 eV, but 19 missed by over 1 eV, and the worst by 3.9 eV. Sorted afterwards, those with a face that is said to be made neutral by a partly filled plane, or with a warning of a field, did no better than predicting no change, and those with a gap of over 6 eV were about 1.2 eV off. The work and the dipole are unchecked. About a fifth of the library was added after this comparison: most of its magnets, ordered alloys and semimetals, every crystal of over 24 atoms, and those with Pr, Nd or a noble gas.", "properties": {"valence offset": {"bar": "missed, with a mean error in a change of 0.92 eV, against a bar of 0.35 and 1.76 for predicting no change", "least_change_taken_as_resolved": "0.95 eV"}, "conduction offset": {"bar": "missed, with a mean error in a change of 0.70 eV, against a bar of 0.35 and 1.42 for predicting no change", "least_change_taken_as_resolved": "0.95 eV"}}}, "known_limit": "Where our DFT code holds a lanthanide's 4f shell in the core, it uses pslibrary's PAW files with an added f projector. That projector was set by agreement with VASP, so a repeat in VASP isn't wholly independent. Our DFT code often warns that a k-mesh, which is shifted off Γ, lacks the crystal's symmetry. For 107 bulk crystals with that warning, the HSE06 gaps were within 0.1 eV of VASP's. Its effect on the slabs is untested.", "warnings": ["The 4f electrons of Ho are held in the core, as for a trivalent atom, by pslibrary's PAW files with an added f projector that was set by agreement with VASP.", "Nothing tests how far the two crystals would react in time, or whether this interface could be grown. Other faces, endings or oxygen contents can give very different values."], "caution": "Some of these results are doubtful; see the notes after them.", "substrate": {"formula": "RbHoS2", "space_group": "R-3m", "lattice_lengths_A": [4.022, 4.022, 22.815], "face": "(0001)", "cells_in_the_ending": 2, "outer_planes_before_relaxing": "Rb, S₂ at 2.3 Å", "on_the_relaxed_bare_face": "each element's outermost atom lies at a depth of 0.0 Å for Rb, 2.0 Å for S and 3.5 Å for Ho", "hse06_gap_eV": 3.16, "r2scan_rvv10_gap_without_spin_orbit_coupling_eV": 2.62, "spin_orbit_coupling_included": true, "bare_ionisation_energy_eV": 2.09, "bare_electron_affinity_eV": -1.06}, "film": {"formula": "CaCN2", "space_group": "R-3m", "lattice_lengths_A": [3.667, 3.667, 14.834], "face": "(01-12)", "cells_in_the_ending": 1, "outer_planes_before_relaxing": "N, CaC at 0.5 Å, N at 1.0 Å, N at 2.9 Å", "on_the_relaxed_bare_face": "each element's outermost atom lies at a depth of 0.0 Å for N, 0.4 Å for C and 0.5 Å for Ca", "note": "The lattice lengths are the unstrained crystal's, and the bare levels the strained film's.", "hse06_gap_eV": 4.85, "r2scan_rvv10_gap_without_spin_orbit_coupling_eV": 3.92, "spin_orbit_coupling_included": false, "bare_ionisation_energy_eV": 5.5, "bare_electron_affinity_eV": 0.65}, "fit": "6 cells of CaCN₂(01-12) on 8 of RbHoS₂(0001), with [2-1-10] along [1-100], in 112.1 Å² and 264 atoms; the film is strained by −0.3% and −5.0% in the plane and +2.0% along its normal", "values": {"valence_offset_eV": -3.02, "conduction_offset_eV": -1.32, "work_of_separation_J_per_m2": 0.18, "shortest_distance_across_A": 3.3, "interface_dipole_eV": 0.39, "alignment": "staggered (type II), with the lower conduction edge in CaCN₂ and the higher valence edge in RbHoS₂"}, "standard_errors": {}, "definitions": {"valence_offset_eV": "The film's valence edge less the substrate's.", "conduction_offset_eV": "The film's conduction edge less the substrate's.", "work_of_separation_J_per_m2": "The energy to part the interface into two relaxed slabs, with the film still strained.", "shortest_distance_across_A": "The shortest distance between an atom of the substrate and one of the film.", "interface_dipole_eV": "How far joining raises the film's levels against the substrate's, from where a common vacuum level puts them."}, "search": ["the learned potential PET-MAD, with D3's dispersion, relaxed 32 placings, and has a work of separation of 0.39 J/m² for this one", "RbHoS₂(0001) is made neutral by a partly filled outer plane, and ends, before relaxing and in 2 cells of its face, in Rb, S₂ at 2.3 Å", "CaCN₂ ends, before relaxing and in one cell of its face, in N, CaC at 0.5 Å, N at 1.0 Å, N at 2.9 Å", "the potential has no spin, and was given Y in place of Ho"], "other_endings": [], "bonding": "shortest distance across 3.30 Å (N–Rb, the film's atom first); contacts within 1.17 times their covalent radii and 0.7 Å of both atoms' shortest: N–Rb 3.6 per nm² at 3.30–3.32 Å, Ca–Rb 3.6 per nm² at 3.47–4.00 Å", "structure": {"cell_A": [[-6.034, -3.484, 0.0], [8.045, -13.934, 0.0], [0.0, 0.0, 57.6]], "symbols": "Rb S S Ho Ho S S Rb Rb S S Ho Ho S S Rb Rb S S Ho Ho S S Rb Rb S S Ho Ho S S Rb Rb S S Ho Ho S S Rb Rb S S Ho Ho S S Rb Rb S S Ho Ho S S Rb Rb S S Ho Ho S S Rb Rb S S Ho Ho S S Rb Rb S S Ho Ho S S Rb Rb S S Ho Ho S S Rb Rb S S Ho Ho S S Rb N Ca C N N Ca C N N Ca C N N Ca C N N Ca C N N Ca C N N Ca C N N Ca C N N Ca C N N Ca C N N Ca C N N Ca C N N Ca C N N Ca C N N Ca C N N Ca C N N Ca C N N Ca C N N Ca C N N Ca C N N Ca C N N Ca C N N Ca C N N Ca C N N Ca C N N Ca C N N Ca C N N Ca C N N Ca C N N Ca C N N Ca C N N Ca C N N Ca C N N Ca C N N Ca C N N Ca C N N Ca C N N Ca C N N Ca C N N Ca C N N Ca C N N Ca C N", "substrate_atoms": 96, "positions_from_the_learned_potential_A": [[1.99, -10.46, 6.88], [0.0, -11.61, 8.96], [2.0, -8.13, 8.94], [4.03, -9.28, 10.41], [-0.02, -9.3, 10.45], [2.02, -10.44, 11.92], [4.01, -6.97, 11.92], [2.01, -8.13, 14.23], [-0.0, -11.61, 14.23], [-0.0, -9.29, 16.57], [4.02, -9.29, 16.57], [4.02, -6.97, 18.04], [2.01, -10.45, 18.04], [2.01, -8.13, 19.5], [-0.0, -11.61, 19.5], [4.02, -9.29, 21.84], [-0.0, -9.29, 21.84], [2.0, -10.46, 24.08], [-2.0, -10.45, 24.07], [-0.01, -11.63, 25.64], [2.03, -8.12, 25.58], [4.01, -9.28, 27.04], [-0.01, -9.26, 27.04], [1.98, -10.34, 29.19], [-0.02, -6.98, 6.88], [-2.01, -8.13, 8.96], [-0.01, -4.65, 8.94], [2.02, -5.8, 10.41], [-2.03, -5.82, 10.45], [0.01, -6.96, 11.92], [2.0, -3.49, 11.92], [-0.0, -4.64, 14.23], [-2.01, -8.13, 14.23], [-2.01, -5.81, 16.57], [2.01, -5.81, 16.57], [2.01, -3.48, 18.04], [-0.0, -6.97, 18.04], [-0.0, -4.64, 19.5], [-2.01, -8.13, 19.5], [2.01, -5.81, 21.84], [-2.01, -5.81, 21.84], [-0.02, -6.97, 24.06], [-4.02, -6.95, 24.07], [-2.04, -8.15, 25.61], [0.01, -4.63, 25.58], [2.0, -5.81, 27.03], [-2.01, -5.81, 27.03], [-0.03, -6.92, 29.14], [-2.04, -3.5, 6.88], [-4.02, -4.64, 8.96], [6.02, -15.1, 8.94], [0.01, -2.32, 10.41], [4.0, -16.27, 10.45], [-2.0, -3.47, 11.92], [8.03, -13.94, 11.92], [-2.01, -1.16, 14.23], [-4.02, -4.64, 14.23], [-4.02, -2.32, 16.57], [-0.0, -2.32, 16.57], [0.0, -0.0, 18.04], [-2.01, -3.48, 18.04], [-2.01, -1.16, 19.5], [-4.02, -4.64, 19.5], [-0.0, -2.32, 21.84], [-4.02, -2.32, 21.84], [-2.04, -3.48, 24.09], [2.02, -17.4, 24.11], [-4.05, -4.65, 25.65], [-2.0, -1.16, 25.63], [-0.01, -2.34, 27.06], [-4.0, -2.33, 27.11], [-1.94, -3.64, 29.26], [4.0, -13.95, 6.88], [2.01, -15.09, 8.96], [4.01, -11.61, 8.94], [6.04, -12.77, 10.41], [1.99, -12.78, 10.45], [4.03, -13.93, 11.92], [6.02, -10.46, 11.92], [4.02, -11.61, 14.23], [2.01, -15.1, 14.23], [2.01, -12.77, 16.57], [6.03, -12.77, 16.57], [6.03, -10.45, 18.04], [4.02, -13.93, 18.04], [4.02, -11.61, 19.5], [2.01, -15.1, 19.5], [6.03, -12.77, 21.84], [2.01, -12.77, 21.84], [4.01, -13.95, 24.1], [0.02, -13.93, 24.1], [2.0, -15.11, 25.68], [4.04, -11.61, 25.61], [6.02, -12.77, 27.07], [2.02, -12.75, 27.09], [4.05, -13.94, 29.27], [3.21, -9.02, 50.72], [0.96, -8.61, 50.19], [3.78, -10.0, 50.27], [1.67, -6.35, 49.81], [1.09, -8.82, 47.8], [1.8, -6.58, 47.31], [1.64, -9.78, 47.27], [-0.83, -12.47, 46.74], [1.97, -6.9, 44.86], [2.38, -11.03, 44.32], [2.55, -7.84, 44.32], [3.13, -8.77, 43.77], [2.52, -11.34, 41.88], [3.27, -9.08, 41.34], [0.42, -7.63, 41.34], [-2.02, -10.31, 40.8], [3.4, -9.39, 38.9], [1.14, -8.87, 38.36], [3.98, -10.32, 38.36], [1.88, -6.61, 37.82], [1.3, -9.13, 35.9], [2.05, -6.91, 35.4], [1.87, -10.11, 35.45], [-0.59, -12.81, 34.84], [2.15, -7.13, 32.77], [2.53, -11.24, 32.67], [2.72, -8.13, 32.32], [3.27, -9.13, 31.88], [0.53, -4.38, 50.72], [-1.72, -3.96, 50.19], [1.1, -5.36, 50.27], [-1.01, -1.7, 49.81], [-1.6, -4.18, 47.8], [-0.88, -1.93, 47.31], [-1.04, -5.13, 47.27], [-3.51, -7.83, 46.74], [-0.71, -2.26, 44.86], [-0.3, -6.38, 44.32], [-0.13, -3.19, 44.32], [0.45, -4.13, 43.77], [-0.16, -6.69, 41.88], [0.59, -4.43, 41.34], [-2.26, -2.98, 41.34], [-4.7, -5.66, 40.8], [0.72, -4.74, 38.9], [-1.55, -4.23, 38.36], [1.3, -5.68, 38.36], [-0.8, -1.97, 37.82], [-1.38, -4.48, 35.9], [-0.64, -2.26, 35.39], [-0.82, -5.46, 35.44], [-3.27, -8.15, 34.8], [-0.54, -2.49, 32.75], [-0.17, -6.56, 32.65], [0.03, -3.49, 32.29], [0.59, -4.47, 31.83], [5.89, -13.67, 50.72], [3.64, -13.25, 50.19], [6.46, -14.65, 50.27], [4.35, -10.99, 49.81], [3.77, -13.46, 47.8], [4.48, -11.22, 47.31], [4.32, -14.42, 47.27], [1.85, -17.12, 46.74], [4.65, -11.55, 44.86], [-2.98, -1.74, 44.32], [5.23, -12.48, 44.32], [5.81, -13.42, 43.77], [-2.84, -2.05, 41.88], [5.95, -13.72, 41.34], [3.1, -12.27, 41.34], [0.66, -14.95, 40.8], [6.09, -14.03, 38.9], [3.82, -13.52, 38.36], [-1.38, -1.03, 38.36], [4.56, -11.26, 37.82], [3.99, -13.79, 35.91], [4.74, -11.56, 35.41], [4.55, -14.76, 35.43], [-5.95, -3.52, 34.79], [4.84, -11.78, 32.84], [-2.86, -1.93, 32.62], [5.4, -12.77, 32.35], [5.94, -13.75, 31.86], [0.2, -10.76, 50.72], [-2.06, -10.35, 50.19], [0.76, -11.74, 50.27], [-1.35, -8.09, 49.81], [-1.93, -10.56, 47.8], [-1.22, -8.32, 47.31], [-1.38, -11.52, 47.27], [2.19, -10.73, 46.74], [-1.05, -8.64, 44.86], [-0.63, -12.77, 44.32], [-0.47, -9.58, 44.32], [0.11, -10.51, 43.77], [5.54, -9.6, 41.88], [0.25, -10.82, 41.34], [-2.6, -9.37, 41.34], [1.0, -8.56, 40.8], [0.39, -11.13, 38.9], [-1.88, -10.61, 38.36], [0.97, -12.06, 38.36], [-1.13, -8.36, 37.82], [-1.7, -10.9, 35.89], [-0.99, -8.66, 35.4], [-1.14, -11.85, 35.36], [2.44, -11.09, 34.98], [-0.84, -8.85, 32.77], [-0.49, -13.0, 32.47], [-0.26, -9.85, 32.33], [0.32, -10.83, 31.9], [-2.49, -6.12, 50.72], [-4.74, -5.7, 50.19], [-1.92, -7.1, 50.27], [-4.03, -3.45, 49.81], [-4.61, -5.92, 47.8], [-3.9, -3.67, 47.31], [-4.06, -6.87, 47.27], [-0.49, -6.09, 46.74], [-3.73, -4.0, 44.86], [-3.32, -8.13, 44.32], [-3.15, -4.93, 44.32], [-2.57, -5.87, 43.77], [2.85, -4.95, 41.88], [-2.43, -6.18, 41.34], [-5.28, -4.73, 41.34], [-1.68, -3.92, 40.8], [-2.29, -6.48, 38.9], [-4.56, -5.97, 38.36], [-1.71, -7.42, 38.36], [-3.82, -3.71, 37.82], [-4.38, -6.26, 35.88], [-3.67, -4.02, 35.39], [-3.83, -7.21, 35.35], [-0.25, -6.43, 34.96], [-3.52, -4.23, 32.73], [-3.17, -8.34, 32.43], [-2.93, -5.21, 32.26], [-2.35, -6.17, 31.8], [2.88, -15.41, 50.72], [0.62, -14.99, 50.19], [3.44, -16.39, 50.27], [1.33, -12.74, 49.81], [0.75, -15.21, 47.8], [1.47, -12.96, 47.31], [1.3, -16.16, 47.27], [4.87, -15.38, 46.74], [1.63, -13.29, 44.86], [-6.0, -3.48, 44.32], [2.21, -14.22, 44.32], [2.79, -15.16, 43.77], [0.17, -0.31, 41.88], [2.93, -15.47, 41.34], [0.08, -14.02, 41.34], [3.68, -13.21, 40.8], [3.07, -15.77, 38.9], [0.8, -15.26, 38.36], [-4.4, -2.78, 38.36], [1.55, -13.0, 37.82], [1.0, -15.57, 35.89], [1.69, -13.32, 35.41], [1.54, -16.51, 35.34], [-2.94, -1.79, 34.94], [1.83, -13.52, 32.83], [-5.85, -3.7, 32.42], [2.41, -14.5, 32.35], [2.98, -15.46, 31.86]], "relaxed_positions_A": [[1.99, -10.46, 6.88], [0.0, -11.61, 8.96], [2.0, -8.13, 8.94], [4.03, -9.28, 10.41], [-0.02, -9.3, 10.45], [2.02, -10.44, 11.92], [4.01, -6.97, 11.92], [2.01, -8.13, 14.23], [0.0, -11.61, 14.23], [0.0, -9.29, 16.57], [4.02, -9.29, 16.57], [4.02, -6.97, 18.04], [2.01, -10.45, 18.04], [2.01, -8.13, 19.5], [0.0, -11.61, 19.5], [4.02, -9.29, 21.84], [0.0, -9.29, 21.84], [2.01, -10.46, 24.19], [-2.0, -10.45, 24.17], [-0.01, -11.63, 25.67], [2.04, -8.12, 25.62], [4.03, -9.27, 27.11], [-0.01, -9.27, 27.09], [1.97, -10.33, 29.12], [-0.02, -6.98, 6.88], [-2.01, -8.13, 8.96], [-0.01, -4.65, 8.94], [2.02, -5.8, 10.41], [-2.03, -5.82, 10.45], [0.01, -6.96, 11.92], [2.0, -3.49, 11.92], [0.0, -4.64, 14.23], [-2.01, -8.13, 14.23], [-2.01, -5.81, 16.57], [2.01, -5.81, 16.57], [2.01, -3.48, 18.04], [0.0, -6.97, 18.04], [0.0, -4.64, 19.5], [-2.01, -8.13, 19.5], [2.01, -5.81, 21.84], [-2.01, -5.81, 21.84], [-0.0, -6.97, 24.17], [-4.02, -6.95, 24.18], [-2.03, -8.14, 25.64], [0.02, -4.63, 25.63], [2.02, -5.8, 27.11], [-2.0, -5.82, 27.09], [-0.01, -6.95, 29.08], [-2.04, -3.5, 6.88], [-4.02, -4.64, 8.96], [6.02, -15.1, 8.94], [0.01, -2.32, 10.41], [4.0, -16.27, 10.45], [-2.0, -3.47, 11.92], [8.03, -13.94, 11.92], [-2.01, -1.16, 14.23], [-4.02, -4.64, 14.23], [-4.02, -2.32, 16.57], [0.0, -2.32, 16.57], [0.0, 0.0, 18.04], [-2.01, -3.48, 18.04], [-2.01, -1.16, 19.5], [-4.02, -4.64, 19.5], [0.0, -2.32, 21.84], [-4.02, -2.32, 21.84], [-2.03, -3.48, 24.2], [2.02, -17.41, 24.21], [-4.05, -4.64, 25.68], [-1.99, -1.15, 25.68], [0.01, -2.33, 27.14], [-4.0, -2.34, 27.19], [-1.92, -3.61, 29.18], [4.0, -13.95, 6.88], [2.01, -15.09, 8.96], [4.01, -11.61, 8.94], [6.04, -12.77, 10.41], [1.99, -12.78, 10.45], [4.03, -13.93, 11.92], [6.02, -10.46, 11.92], [4.02, -11.61, 14.23], [2.01, -15.1, 14.23], [2.01, -12.77, 16.57], [6.03, -12.77, 16.57], [6.03, -10.45, 18.04], [4.02, -13.93, 18.04], [4.02, -11.61, 19.5], [2.01, -15.1, 19.5], [6.03, -12.77, 21.84], [2.01, -12.77, 21.84], [4.01, -13.95, 24.23], [0.02, -13.94, 24.2], [2.0, -15.11, 25.72], [4.05, -11.6, 25.67], [6.04, -12.77, 27.15], [2.01, -12.75, 27.17], [4.04, -13.93, 29.21], [3.19, -9.0, 50.58], [0.94, -8.58, 50.05], [3.76, -9.98, 50.13], [1.65, -6.32, 49.67], [1.07, -8.8, 47.66], [1.78, -6.55, 47.17], [1.62, -9.75, 47.13], [-0.85, -12.45, 46.6], [1.95, -6.88, 44.72], [2.36, -11.0, 44.18], [2.53, -7.81, 44.18], [3.11, -8.75, 43.64], [2.5, -11.31, 41.74], [3.25, -9.05, 41.2], [0.4, -7.6, 41.2], [-2.04, -10.28, 40.66], [3.39, -9.36, 38.77], [1.12, -8.85, 38.22], [3.96, -10.3, 38.22], [1.86, -6.59, 37.68], [1.3, -9.12, 35.81], [2.06, -6.91, 35.24], [1.86, -10.1, 35.34], [-0.6, -12.8, 34.7], [2.14, -7.12, 32.76], [2.52, -11.25, 32.52], [2.71, -8.13, 32.34], [3.27, -9.13, 31.92], [0.51, -4.35, 50.58], [-1.74, -3.94, 50.05], [1.08, -5.33, 50.13], [-1.03, -1.68, 49.67], [-1.61, -4.15, 47.66], [-0.9, -1.91, 47.17], [-1.06, -5.11, 47.13], [-3.53, -7.8, 46.6], [-0.73, -2.23, 44.72], [-0.32, -6.36, 44.18], [-0.15, -3.17, 44.18], [0.43, -4.1, 43.64], [-0.18, -6.67, 41.74], [0.57, -4.41, 41.2], [-2.28, -2.96, 41.2], [-4.72, -5.64, 40.66], [0.7, -4.72, 38.77], [-1.56, -4.2, 38.22], [1.28, -5.65, 38.22], [-0.82, -1.94, 37.68], [-1.39, -4.48, 35.81], [-0.63, -2.26, 35.24], [-0.82, -5.45, 35.34], [-3.28, -8.15, 34.68], [-0.54, -2.49, 32.75], [-0.17, -6.58, 32.52], [0.03, -3.49, 32.31], [0.59, -4.48, 31.87], [5.88, -13.64, 50.58], [3.62, -13.23, 50.05], [6.44, -14.62, 50.13], [4.33, -10.97, 49.67], [3.75, -13.44, 47.66], [4.46, -11.2, 47.17], [4.3, -14.4, 47.13], [1.83, -17.09, 46.6], [4.63, -11.52, 44.72], [-3.0, -1.71, 44.18], [5.21, -12.46, 44.18], [5.79, -13.39, 43.64], [-2.86, -2.02, 41.74], [5.93, -13.7, 41.2], [3.08, -12.25, 41.2], [0.64, -14.93, 40.66], [6.07, -14.01, 38.77], [3.8, -13.49, 38.22], [-1.4, -1.01, 38.22], [4.55, -11.23, 37.68], [3.98, -13.78, 35.81], [4.74, -11.56, 35.25], [4.54, -14.75, 35.33], [-5.97, -3.51, 34.68], [4.83, -11.77, 32.78], [-2.85, -1.96, 32.49], [5.4, -12.78, 32.34], [5.95, -13.77, 31.91], [0.18, -10.74, 50.58], [-2.08, -10.32, 50.05], [0.74, -11.72, 50.13], [-1.37, -8.07, 49.67], [-1.95, -10.54, 47.66], [-1.23, -8.29, 47.17], [-1.4, -11.49, 47.13], [2.17, -10.71, 46.6], [-1.07, -8.62, 44.72], [-0.65, -12.75, 44.18], [-0.49, -9.55, 44.18], [0.09, -10.49, 43.64], [5.52, -9.57, 41.74], [0.23, -10.8, 41.2], [-2.62, -9.35, 41.2], [0.98, -8.54, 40.66], [0.37, -11.1, 38.77], [-1.9, -10.59, 38.22], [0.95, -12.04, 38.22], [-1.15, -8.33, 37.68], [-1.7, -10.9, 35.8], [-1.0, -8.67, 35.24], [-1.15, -11.86, 35.25], [2.43, -11.08, 34.87], [-0.86, -8.85, 32.76], [-0.48, -13.02, 32.24], [-0.27, -9.85, 32.34], [0.31, -10.84, 31.92], [-2.5, -6.09, 50.58], [-4.76, -5.68, 50.05], [-1.94, -7.07, 50.13], [-4.05, -3.42, 49.67], [-4.63, -5.89, 47.66], [-3.92, -3.65, 47.17], [-4.08, -6.85, 47.13], [-0.51, -6.06, 46.6], [-3.75, -3.97, 44.72], [-3.34, -8.1, 44.18], [-3.17, -4.91, 44.18], [-2.59, -5.84, 43.64], [2.84, -4.93, 41.74], [-2.45, -6.15, 41.2], [-5.3, -4.7, 41.2], [-1.7, -3.89, 40.66], [-2.31, -6.46, 38.77], [-4.58, -5.94, 38.22], [-1.73, -7.4, 38.22], [-3.83, -3.69, 37.68], [-4.38, -6.26, 35.8], [-3.68, -4.03, 35.24], [-3.83, -7.21, 35.24], [-0.26, -6.43, 34.87], [-3.54, -4.22, 32.75], [-3.16, -8.38, 32.22], [-2.95, -5.22, 32.3], [-2.37, -6.19, 31.86], [2.86, -15.38, 50.58], [0.61, -14.97, 50.05], [3.42, -16.36, 50.13], [1.31, -12.71, 49.67], [0.73, -15.18, 47.66], [1.45, -12.94, 47.17], [1.28, -16.14, 47.13], [4.85, -15.35, 46.6], [1.61, -13.26, 44.72], [-6.02, -3.46, 44.18], [2.19, -14.2, 44.18], [2.78, -15.13, 43.64], [0.15, -0.28, 41.74], [2.91, -15.44, 41.2], [0.06, -13.99, 41.2], [3.66, -13.18, 40.66], [3.05, -15.75, 38.77], [0.78, -15.23, 38.22], [-4.42, -2.75, 38.22], [1.53, -12.98, 37.68], [0.99, -15.56, 35.8], [1.68, -13.32, 35.25], [1.53, -16.5, 35.24], [-2.94, -1.79, 34.84], [1.82, -13.51, 32.78], [-5.84, -3.74, 32.22], [2.4, -14.51, 32.35], [2.98, -15.48, 31.92]], "largest_force_eV_per_A": 0.061}, "notes_on_the_results": {"warnings": ["Alone, the slab of RbHoS₂ has states deep in its gap, as a face that isn't fully reconstructed does. Its bare levels, the dipole and the work may therefore be far from a real surface's, and so may the line-up where the crystals hardly bond."]}, "run_times": ["structure search with the learned potential PET-MAD and D3 (264 atoms): 563 s on 16 vCPUs (Intel Xeon).", "r²SCAN+rVV10 potentials and edges of a bulk crystal in our DFT code, 2 runs (4 atoms): 5 s each on 16 vCPUs (AMD EPYC).", "HSE06 band edges of a bulk crystal in our DFT code (4 atoms): 28 s on 16 vCPUs (Intel Xeon).", "HSE06 band edges of a bulk crystal in our DFT code (4 atoms): 8 s on 16 vCPUs (Intel Xeon).", "r²SCAN+rVV10 relaxation of a slab in our DFT code, 3 runs (96 to 264 atoms): 85 to 1,104 s each on 16 vCPUs (AMD EPYC).", "r²SCAN+rVV10 single point of a slab in our DFT code (264 atoms): 332 s on 60 vCPUs (Intel Xeon).", "r²SCAN+rVV10 single point of a slab in our DFT code, 2 runs (96 to 168 atoms): 70 to 110 s each on 16 vCPUs (AMD EPYC)."]}